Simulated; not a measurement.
{"series": "Local modes of Cl_Se–O_Se in bulk 2H-WSe₂, by charge", "what_changes": "the charge", "about": "These values are gathered from the members' own records, and the series may have further members that aren't given here. A pair of members is compared in the methods that have both. The methods disagree on it if two put it in opposite orders, each by more than any stated margin, and it's otherwise too close to tell if one is within that margin. Signs are counted likewise. A percentage is null where the mean size is within the margin. Agreement between methods doesn't show that they're right.", "quantities": [{"quantity": "the harmonic wavenumber of the highest local vibrational mode of the defect's light atoms and their neighbours, in cm⁻¹", "methods_and_checks": ["Plane-wave PAW DFT in VASP, by finite displacements, in cells of 64 to 224 sites. Each method relaxes the defect itself, on one fixed lattice. A mode counts as local only outside the host's phonon bands, so a defect with none may still vibrate faster than one whose mode lies in a gap between them. Another method's value is for the mode that is highest in r²SCAN, though it may not be that method's own highest. It's r²SCAN's value times their ratio, which may be from a smaller cell or fewer k-points. A small v is a vacancy. For modes of heavier atoms, r²SCAN passed a check against 45 measured lines in semiconductors, with none in an oxide. It found no mode for one. Its harmonic values of the rest were 2.0% off on average and 9% at worst, and its changes between defects in one host were 8% off, with the right sign in 269 of the 270 that were over 3%. HSE06 was about 2% off, and PBEsol and RPBE 3 to 4% too low."], "members": [{"member": "0", "note": "In r²SCAN it lies 63% above the host's phonon bands. The light atom with the largest share is O (95%), which is nearest to W at 2.03 Å and W at 2.06 Å.", "r²SCAN": 511.0, "HSE06": 517.0, "RPBE": 489.0}, {"member": "+1", "note": "In r²SCAN it lies 66% above the host's phonon bands. The light atom with the largest share is O (90%), which is nearest to W at 2.06 Å and W at 2.06 Å.", "r²SCAN": 521.0, "HSE06": 533.0, "PBEsol": 511.0, "RPBE": 498.0}], "agreement": {"margin": 10.0, "all methods": {"on_each_member's_sign": {"agree": 2, "disagree": 0}, "on_each_pair's_order": {"agree": 0, "disagree": 0, "too_close_to_tell": 1}}, "HSE06 against r²SCAN": {"on_each_member's_sign": {"agree": 2, "disagree": 0}, "on_each_pair's_order": {"agree": 0, "disagree": 0, "too_close_to_tell": 1}, "mean_difference": 9.0, "mean_absolute_difference_as_percent_of_the_mean_size": 1.7, "mean_absolute_difference_in_changes_between_members_as_percent_of_their_mean_size": null}, "RPBE against r²SCAN": {"on_each_member's_sign": {"agree": 2, "disagree": 0}, "on_each_pair's_order": {"agree": 0, "disagree": 0, "too_close_to_tell": 1}, "mean_difference": -22.5, "mean_absolute_difference_as_percent_of_the_mean_size": 4.4, "mean_absolute_difference_in_changes_between_members_as_percent_of_their_mean_size": null}}}]}